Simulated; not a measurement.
{"subject": "Diffusion of F as an interstitial along the (112)[1-10] symmetric tilt boundary of MoSi2 (C11b)", "series": ["Interstitials diffusing along the (112)[1-10] symmetric tilt boundary of MoSi2 (C11b), in which the moving element changes", "Diffusion of F as an interstitial along grain boundaries of MoSi2 (C11b), in which the boundary changes"], "method": "Plane-wave PAW r²SCAN, at a cutoff of 570 eV, with no spin–orbit coupling, zero-point energy, tunnelling or entropy. The periodic cell has 168 sites and one defect, 9.1 Å from its images. Its size is fixed, as are the atoms at its second boundary, 14.1 Å away. The perfect crystal's cell has 81 sites, and meshes that are about as dense. The perfect crystal's lowest form was also relaxed in r²SCAN in a cell of 432 sites. That changes its lowest energy by -0.17 eV in r²SCAN, -0.16 eV in PBEsol and -0.16 eV in RPBE, and the segregation energies count from there. The perfect crystal's barriers are still the smaller cell's. A learned potential proposed the defect's forms and the hops between them, some of several atoms at once, within about 4.5 Å of the boundary. An optimiser of ours then relaxed on r²SCAN's forces the forms that might be lowest, and the forms and saddles of the lowest routes, aiming at 0.03 eV/Å, on 5 k-points and with a Gaussian smearing of 0.25 eV. Those runs had no spin. Hops in which atoms pass from site to site in a ring round the cell, or that take an antisite about half its width from the rest of the defect, were left out. Each relaxed hop was traced from end to end, in steps that move no atom by more than about 1 Å, so a short one may have no points but its ends and its top. No frequencies were calculated. Each energy is a single point on 24 k-points, with a search for lower electronic states, extrapolated from a smearing of 0.15 eV. There the program solves a few k-points and interpolates to the rest, and the search's trials take a coarser mesh. The other methods are such single points on r²SCAN's deciding structures, on 24 k-points, scaled to their own volume of MoSi2: PBEsol (510 eV, lengths × 0.9978) and RPBE (510 eV, lengths × 1.0101). Lengths, charges and moments are r²SCAN's. A route is a chain of hops that carries F on without end, at least partly along the named direction, and its migration barrier is its highest point over that defect's lowest form. Each migration barrier counts from the lowest state in its own cell, so where the boundary binds the mover it can have a higher one than the crystal and still carry more.", "known_errors": "In random cases without a gap, a second search, twice as hard and on another potential, changed the easiest direction's value by 0.03 eV on average (2% of the mean value), and by over 0.1 eV in 4 of 32, and the other direction's by 0.02 eV on average (1% of the mean value), and by over 0.1 eV in 3 of 32. In tests, mostly of metals' grain boundaries, a new search in a cell of about twice the area changed the easiest direction's value by 0.15 eV on average (8% of the mean value), and by over 0.1 eV in 7 of 12, and the other direction's by 0.13 eV on average (6% of the mean value), and by over 0.1 eV in 3 of 11. One ordered boundary or interface at 0 K isn't a real one, which is more disordered and has many routes. In MoSi2 and WSi2 a defect's energy can converge slowly with the cell's size. So a weak binding's sign may differ at a lower coverage. ", "lab_check": "Too few measurements could be compared to pass or fail our migration barriers in conducting compounds. The mean error of r²SCAN was 1.56 eV for 3 loosely measured activation energies of guests in films of TiN (205% of their size, with all of ours too high). Such measurements disagree widely, and a film may have open gaps between its grains.", "clean_boundary": {"method": "r²SCAN", "crystal": "C11b", "disorientation_deg": 60.05, "energy_J_m2": 1.623, "excess_volume_A": 0.39, "work_of_separation_J_m2": 3.45, "roomiest_hole_radius_A": 2.3, "roomiest_hole_radius_in_the_bulk_A": 1.73, "repeat_in_coincidence_cells": 1, "found_by": "A search of 1,605 trials on interatomic potentials, ranked by the learned PET-MAD, varied the grains' slide, the boundary's number of atoms and its repeat, at the crystal's composition. r²SCAN relaxed the lowest candidates, and this is the lowest of those that ended soundly, or the simplest that ties with it."}, "doubts": ["Some of these results are doubtful; see the notes after them."], "in_the_perfect_crystal": [{"defect": "F as an interstitial", "searched": {"PET-MAD": {"starts": 26, "forms": 2, "paths": 43}, "r²SCAN": {"forms": 2, "paths": 2}}, "forms": [{"form": "A", "F": {"neighbours_A": {"Si": [1.57]}, "next_atom_beyond_those_A": 1.97, "Voronoi_volume_A3": 10.6, "Bader_charge_e": -0.98}, "over_the_lowest_form_eV": {"r²SCAN": 0.0}}, {"form": "B", "F": {"neighbours_A": {"Si": [1.68]}, "next_atom_beyond_those_A": 2.13, "Voronoi_volume_A3": 10.2, "Bader_charge_e": -0.97}, "over_the_lowest_form_eV": {"r²SCAN": 0.08}}], "main_hops": [{"hop": 1, "between_forms": ["A", "B"], "atoms_that_move_A": [["F", 2.01]], "F_at_the_top": {"neighbours_A": {"Si": [1.67, 1.88], "Mo": [2.1]}, "next_atom_beyond_those_A": 2.51, "Voronoi_volume_A3": 10.1, "Bader_charge_e": -1.04}, "top_over_its_two_ends_eV": {"r²SCAN": [0.47, 0.39]}, "top_over_the_lowest_form_eV": {"r²SCAN": 0.47}}], "lowest_route_in_any_direction": {"hops_in_a_repeat": 2, "repeat_A": 3.2, "highest_hop": 1, "migration_barrier_eV": {"r²SCAN": 0.47, "PBEsol": 0.24, "RPBE": 0.29}}}], "at_the_boundary": [{"defect": "F as an interstitial", "searched": {"PET-MAD": {"starts": 65, "forms": 22, "paths": 332}, "r²SCAN": {"forms": 5, "paths": 9, "further_tops_looked_at": 14}}, "forms": [{"form": "A", "F": {"height_A": 0.84, "neighbours_A": {"Si": [1.74]}, "next_atom_beyond_those_A": 2.13, "Voronoi_volume_A3": 14.0, "Bader_charge_e": -0.92}, "atoms_between_sites": ["F", "Si"], "host_atoms_well_off_their_sites": 1, "over_the_lowest_form_eV": {"r²SCAN": 0.0}}, {"form": "B", "F": {"height_A": 0.0, "neighbours_A": {"Mo": [2.22, 2.23, 2.74, 2.75], "Si": [2.53, 2.53, 2.63, 2.63, 2.84, 2.84, 2.85, 2.85]}, "next_atom_beyond_those_A": 3.76, "Voronoi_volume_A3": 12.5, "Bader_charge_e": -0.81}, "over_the_lowest_form_eV": {"r²SCAN": 0.13}}, {"form": "C", "F": {"height_A": 0.68, "neighbours_A": {"Si": [1.82], "Mo": [2.09, 2.19]}, "next_atom_beyond_those_A": 2.58, "Voronoi_volume_A3": 12.3, "Bader_charge_e": -0.92}, "over_the_lowest_form_eV": {"r²SCAN": 0.66}}, {"form": "D", "F": {"height_A": 0.0, "neighbours_A": {"Si": [1.8, 1.81], "Mo": [2.14]}, "next_atom_beyond_those_A": 2.56, "Voronoi_volume_A3": 12.7, "Bader_charge_e": -1.01}, "over_the_lowest_form_eV": {"r²SCAN": 1.3}}], "main_hops": [{"hop": 1, "between_forms": ["C", "B"], "atoms_that_move_A": [["F", 1.3]], "F_at_the_top": {"height_A": 0.51, "neighbours_A": {"Si": [2.0], "Mo": [2.08, 2.23]}, "next_atom_beyond_those_A": 2.55, "Voronoi_volume_A3": 12.4, "Bader_charge_e": -0.87}, "top_over_its_two_ends_eV": {"r²SCAN": [0.02, 0.55]}, "top_over_the_lowest_form_eV": {"r²SCAN": 0.67}}, {"hop": 2, "between_forms": ["C", "B"], "atoms_that_move_A": [["F", 1.31]], "F_at_the_top": {"height_A": 0.51, "neighbours_A": {"Si": [2.01], "Mo": [2.08, 2.23]}, "next_atom_beyond_those_A": 2.55, "Voronoi_volume_A3": 12.4, "Bader_charge_e": -0.87}, "top_over_its_two_ends_eV": {"r²SCAN": [0.02, 0.55]}, "top_over_the_lowest_form_eV": {"r²SCAN": 0.67}}, {"hop": 3, "between_forms": ["B", "D"], "atoms_that_move_A": [["F", 2.45]], "F_at_the_top": {"height_A": 0.2, "neighbours_A": {"Si": [1.84, 2.18], "Mo": [2.08]}, "next_atom_beyond_those_A": 2.52, "Voronoi_volume_A3": 13.3, "Bader_charge_e": -0.92}, "top_over_its_two_ends_eV": {"r²SCAN": [1.35, 0.18]}, "top_over_the_lowest_form_eV": {"r²SCAN": 1.48}}, {"hop": 4, "between_forms": ["B", "D"], "atoms_that_move_A": [["F", 2.26]], "F_at_the_top": {"height_A": 0.01, "neighbours_A": {"Si": [1.75, 1.75]}, "next_atom_beyond_those_A": 2.52, "Voronoi_volume_A3": 12.5, "Bader_charge_e": -1.05, "moment_muB": 0.04}, "top_over_its_two_ends_eV": {"r²SCAN": [1.38, 0.21]}, "top_over_the_lowest_form_eV": {"r²SCAN": 1.5}}, {"hop": 5, "between_forms": ["B", "B"], "atoms_that_move_A": [["F", 4.52]], "F_at_the_top": {"height_A": 0.0, "neighbours_A": {"Si": [1.8, 1.8], "Mo": [2.1]}, "next_atom_beyond_those_A": 2.74, "Voronoi_volume_A3": 13.1, "Bader_charge_e": -1.02}, "top_over_its_two_ends_eV": {"r²SCAN": [1.43, 1.43]}, "top_over_the_lowest_form_eV": {"r²SCAN": 1.56}}], "lowest_route_along_[1-10]": {"hops_in_a_repeat": 3, "repeat_A": {"[1-10]": 4.53, "[11-1]": 0.0}, "highest_hop": 5, "migration_barrier_eV": {"r²SCAN": 1.56, "PBEsol": 1.56, "RPBE": 1.45}}, "lowest_route_along_[11-1]": {"hops_in_a_repeat": 2, "repeat_A": {"[1-10]": 0.0, "[11-1]": 4.52}, "highest_hop": 4, "migration_barrier_eV": {"r²SCAN": 1.5, "PBEsol": 1.62, "RPBE": 1.44}}}], "result": {"in the perfect crystal": {"migration_barrier_eV": {"r²SCAN": 0.47, "PBEsol": 0.24, "RPBE": 0.29}}, "along [1-10]": {"migration_barrier_eV": {"r²SCAN": 1.56, "PBEsol": 1.56, "RPBE": 1.45}}, "along [11-1]": {"migration_barrier_eV": {"r²SCAN": 1.5, "PBEsol": 1.62, "RPBE": 1.44}}, "segregation_energy_eV_negative_if_bound": {"r²SCAN": -3.07, "PBEsol": -3.22, "RPBE": -3.01}, "easiest_top_over_the_lowest_state_in_the_perfect_crystal_eV": {"r²SCAN": -1.57, "PBEsol": -1.66, "RPBE": -1.57}, "easiest_direction_less_the_perfect_crystal_eV": {"r²SCAN": 1.04, "PBEsol": 1.32, "RPBE": 1.15}, "agreement": "The methods agree on the sign. In r²SCAN, PBEsol and RPBE the migration barrier is higher along the boundary. They span 0.28 eV, or 21% of the largest.", "with_the_segregation_energy_counted": {"about": "That difference plus the segregation energy is the change in the activation energy of the flux that this defect carries, while it's dilute and in equilibrium with the perfect crystal. A strongly bound one soon fills its sites, and then gains less. Another defect may carry more.", "easiest_direction_less_the_perfect_crystal_eV": {"r²SCAN": -2.04, "PBEsol": -1.89, "RPBE": -1.86}, "agreement": "The methods agree on the sign. In r²SCAN, PBEsol and RPBE that flux has a lower activation energy along the boundary. They span 0.18 eV, or 9% of the largest."}, "log10_rates": {"about": "The common logarithm of (kT/h) exp(−E/kT), per second, with that migration barrier as E. The prefactor is assumed, and entropies and correlation are left out, so it may be off by a few powers of ten. It's for a defect that is already there.", "at_100_C": {"easiest direction": {"r²SCAN": -7.4, "PBEsol": -8.2, "RPBE": -6.6, "spread": 1.6}, "perfect crystal": {"r²SCAN": 6.5, "PBEsol": 9.6, "RPBE": 9.0, "spread": 3.1}}, "at_400_C": {"easiest direction": {"r²SCAN": 1.9, "PBEsol": 1.5, "RPBE": 2.4, "spread": 0.9}, "perfect crystal": {"r²SCAN": 9.6, "PBEsol": 11.4, "RPBE": 11.0, "spread": 1.8}}}}, "structures": {"of": "F as an interstitial, at the boundary, relaxed in r²SCAN", "cell_A": [[9.056, 0.0, 0.0], [4.528, 9.0347, 0.0], [0.0, 0.0, 28.2001]], "boundary_at_z_A": 14.1, "symbols": "Mo Si Si Si Si Mo Si Si Si Si Mo Si Si Si Si Mo Si Si Si Si Mo Si Si Mo Si Si Mo Si Si Mo Si Si Mo Si Si Mo Si Si Mo Si Si Mo Si Si Mo Si Si Mo Si Si Mo Si Si Mo Si Si Mo Mo Si Si Mo Si Si Mo Si Si Mo Si Si Mo Si Si Mo Si Si Mo Si Si Mo Si Si Mo Si Si Mo Si Si Mo Si Si Mo Si Si Mo Mo Si Si Mo Si Si Mo Si Si Mo Si Si Mo Si Si Mo Si Si Mo Si Si Mo Si Si Mo Si Si Mo Si Si Mo Si Si Mo Si Si Mo Mo Si Si Mo Si Si Mo Si Si Mo Si Si Mo Si Si Mo Si Si Mo Si Si Mo Si Si Mo Si Si Mo Si Si Mo Si Si Mo Si Si Mo F", "lowest_form_A": [[1.13, 0.52, 0.0], [3.4, 4.01, 1.13], [1.13, 2.73, 1.34], [1.13, 2.73, 26.86], [3.4, 4.01, 27.07], [5.66, 0.52, 0.0], [7.92, 4.01, 1.13], [5.66, 2.73, 1.34], [5.66, 2.73, 26.86], [7.92, 4.01, 27.07], [5.66, 5.03, 0.0], [7.92, 8.53, 1.13], [5.66, 7.25, 1.34], [5.66, 7.25, 26.86], [7.92, 8.53, 27.07], [10.19, 5.03, 0.0], [12.45, 8.53, 1.13], [10.19, 7.25, 1.34], [10.19, 7.25, 26.86], [12.45, 8.53, 27.07], [3.4, 1.69, 2.2], [1.13, 0.56, 2.74], [3.4, 3.96, 3.55], [1.13, 2.82, 4.09], [3.39, 1.7, 4.74], [1.13, 0.56, 5.4], [3.4, 3.96, 6.08], [1.13, 2.84, 6.7], [3.39, 1.69, 7.38], [1.13, 0.57, 8.0], [3.39, 3.98, 8.69], [1.13, 2.82, 9.35], [3.39, 1.72, 9.99], [1.13, 0.57, 10.53], [3.43, 4.0, 11.38], [1.13, 2.84, 11.9], [3.34, 1.77, 12.7], [1.13, 0.51, 12.97], [3.31, 3.96, 14.17], [1.13, 0.48, 15.23], [3.33, 1.75, 15.5], [1.13, 2.81, 16.32], [3.39, 3.96, 16.88], [1.13, 0.55, 17.67], [3.4, 1.69, 18.21], [1.13, 2.81, 18.86], [3.4, 3.97, 19.52], [1.13, 0.56, 20.19], [3.39, 1.68, 20.82], [1.13, 2.83, 21.51], [3.4, 3.95, 22.12], [1.13, 0.55, 22.8], [3.4, 1.7, 23.46], [1.13, 2.82, 24.11], [3.4, 3.95, 24.65], [1.13, 0.56, 25.46], [3.4, 1.69, 26.0], [7.92, 1.69, 2.2], [5.66, 0.56, 2.74], [7.92, 3.96, 3.55], [5.66, 2.82, 4.08], [7.92, 1.7, 4.74], [5.66, 0.55, 5.4], [7.92, 3.96, 6.08], [5.66, 2.84, 6.67], [7.93, 1.69, 7.38], [5.66, 0.56, 8.0], [7.93, 3.98, 8.69], [5.66, 2.81, 9.24], [7.93, 1.72, 9.99], [5.66, 0.58, 10.54], [7.89, 4.0, 11.38], [5.66, 2.75, 11.8], [7.98, 1.77, 12.7], [5.66, 0.5, 12.96], [8.01, 3.96, 14.17], [5.66, 0.48, 15.22], [7.99, 1.75, 15.5], [5.66, 2.8, 16.35], [7.93, 3.96, 16.88], [5.66, 0.57, 17.66], [7.92, 1.69, 18.21], [5.66, 2.8, 18.93], [7.92, 3.97, 19.52], [5.66, 0.56, 20.2], [7.93, 1.68, 20.82], [5.66, 2.83, 21.52], [7.92, 3.95, 22.12], [5.66, 0.55, 22.8], [7.92, 1.7, 23.46], [5.66, 2.82, 24.11], [7.92, 3.95, 24.65], [5.66, 0.56, 25.46], [7.92, 1.69, 26.0], [7.92, 6.21, 2.2], [5.66, 5.08, 2.74], [7.92, 8.48, 3.55], [5.66, 7.34, 4.09], [7.92, 6.22, 4.74], [5.66, 5.07, 5.4], [7.92, 8.48, 6.09], [5.66, 7.36, 6.7], [7.92, 6.21, 7.39], [5.66, 5.09, 8.01], [7.92, 8.5, 8.68], [5.66, 7.34, 9.38], [7.92, 6.22, 10.03], [5.66, 5.06, 10.54], [7.9, 8.49, 11.33], [5.66, 7.4, 11.91], [8.06, 6.32, 12.74], [5.66, 2.93, 14.06], [7.92, 8.53, 14.1], [5.66, 5.17, 14.9], [7.9, 6.28, 15.43], [5.66, 7.34, 16.29], [7.93, 8.46, 16.86], [5.66, 5.08, 17.6], [7.92, 6.21, 18.19], [5.66, 7.32, 18.84], [7.92, 8.48, 19.52], [5.66, 5.08, 20.18], [7.92, 6.2, 20.81], [5.66, 7.35, 21.5], [7.92, 8.47, 22.12], [5.66, 5.07, 22.79], [7.92, 6.22, 23.46], [5.66, 7.34, 24.11], [7.92, 8.47, 24.65], [5.66, 5.08, 25.46], [7.92, 6.21, 26.0], [12.45, 6.21, 2.2], [10.19, 5.08, 2.74], [12.45, 8.48, 3.55], [10.19, 7.34, 4.09], [12.45, 6.22, 4.74], [10.19, 5.07, 5.4], [12.45, 8.48, 6.09], [10.19, 7.35, 6.69], [12.45, 6.21, 7.39], [10.19, 5.09, 8.01], [12.45, 8.5, 8.68], [10.19, 7.34, 9.34], [12.46, 6.22, 10.02], [10.19, 5.08, 10.54], [12.48, 8.49, 11.33], [10.19, 7.35, 11.87], [12.32, 6.32, 12.74], [10.19, 5.02, 12.97], [12.46, 8.53, 14.1], [10.19, 5.02, 15.26], [12.47, 6.28, 15.43], [10.19, 7.34, 16.32], [12.44, 8.46, 16.86], [10.19, 5.08, 17.67], [12.46, 6.21, 18.19], [10.19, 7.33, 18.85], [12.45, 8.48, 19.52], [10.19, 5.08, 20.2], [12.45, 6.2, 20.81], [10.19, 7.34, 21.51], [12.45, 8.47, 22.12], [10.19, 5.06, 22.8], [12.45, 6.22, 23.46], [10.19, 7.34, 24.11], [12.45, 8.47, 24.65], [10.19, 5.07, 25.46], [12.45, 6.21, 26.0], [5.66, 5.75, 13.26]], "top_of_the_easiest_route_A": [[1.13, 0.52, 0.0], [3.4, 4.01, 1.13], [1.13, 2.73, 1.34], [1.13, 2.73, 26.86], [3.4, 4.01, 27.07], [5.66, 0.52, 0.0], [7.92, 4.01, 1.13], [5.66, 2.73, 1.34], [5.66, 2.73, 26.86], [7.92, 4.01, 27.07], [5.66, 5.03, 0.0], [7.92, 8.53, 1.13], [5.66, 7.25, 1.34], [5.66, 7.25, 26.86], [7.92, 8.53, 27.07], [10.19, 5.03, 0.0], [12.45, 8.53, 1.13], [10.19, 7.25, 1.34], [10.19, 7.25, 26.86], [12.45, 8.53, 27.07], [3.4, 1.69, 2.19], [1.13, 0.56, 2.74], [3.4, 3.96, 3.55], [1.13, 2.82, 4.08], [3.4, 1.7, 4.73], [1.13, 0.55, 5.39], [3.4, 3.95, 6.07], [1.13, 2.83, 6.68], [3.4, 1.68, 7.37], [1.13, 0.56, 7.99], [3.4, 3.96, 8.66], [1.12, 2.82, 9.31], [3.4, 1.7, 9.98], [1.2, 0.57, 10.5], [3.38, 3.96, 11.34], [1.11, 2.83, 11.82], [3.51, 1.79, 12.67], [0.64, 0.45, 12.78], [3.45, 4.0, 14.1], [0.65, 0.45, 15.42], [3.51, 1.79, 15.53], [1.11, 2.83, 16.38], [3.38, 3.96, 16.86], [1.2, 0.57, 17.71], [3.4, 1.7, 18.23], [1.12, 2.82, 18.89], [3.4, 3.96, 19.54], [1.13, 0.56, 20.21], [3.4, 1.68, 20.83], [1.13, 2.83, 21.52], [3.4, 3.95, 22.13], [1.13, 0.55, 22.81], [3.4, 1.7, 23.47], [1.13, 2.82, 24.12], [3.4, 3.96, 24.65], [1.13, 0.56, 25.46], [3.4, 1.69, 26.01], [7.92, 1.69, 2.19], [5.66, 0.56, 2.74], [7.92, 3.96, 3.55], [5.66, 2.82, 4.08], [7.92, 1.7, 4.73], [5.66, 0.55, 5.4], [7.92, 3.95, 6.07], [5.66, 2.83, 6.68], [7.92, 1.68, 7.38], [5.66, 0.56, 7.99], [7.92, 3.97, 8.66], [5.67, 2.82, 9.32], [7.92, 1.69, 9.98], [5.64, 0.55, 10.52], [7.94, 3.98, 11.31], [5.67, 2.84, 11.86], [7.82, 1.86, 12.73], [5.67, 0.48, 12.96], [7.93, 4.01, 14.1], [5.67, 0.48, 15.25], [7.82, 1.85, 15.47], [5.67, 2.84, 16.34], [7.94, 3.98, 16.89], [5.65, 0.55, 17.68], [7.92, 1.69, 18.22], [5.67, 2.82, 18.88], [7.92, 3.97, 19.54], [5.66, 0.56, 20.21], [7.92, 1.68, 20.82], [5.66, 2.83, 21.52], [7.92, 3.95, 22.13], [5.66, 0.55, 22.81], [7.92, 1.7, 23.47], [5.66, 2.82, 24.12], [7.92, 3.96, 24.65], [5.66, 0.56, 25.46], [7.92, 1.69, 26.01], [7.92, 6.21, 2.19], [5.66, 5.08, 2.74], [7.92, 8.47, 3.55], [5.66, 7.34, 4.08], [7.92, 6.22, 4.73], [5.66, 5.07, 5.4], [7.92, 8.47, 6.07], [5.66, 7.35, 6.68], [7.92, 6.2, 7.38], [5.66, 5.08, 7.99], [7.93, 8.48, 8.68], [5.66, 7.33, 9.33], [7.92, 6.22, 9.99], [5.66, 5.08, 10.53], [7.91, 8.48, 11.39], [5.66, 7.32, 11.88], [7.94, 6.3, 12.76], [5.67, 5.02, 12.96], [8.13, 8.48, 14.1], [5.67, 5.02, 15.24], [7.94, 6.3, 15.45], [5.66, 7.32, 16.32], [7.91, 8.48, 16.81], [5.66, 5.08, 17.68], [7.92, 6.22, 18.21], [5.66, 7.33, 18.87], [7.93, 8.48, 19.53], [5.66, 5.08, 20.21], [7.92, 6.2, 20.82], [5.66, 7.35, 21.52], [7.92, 8.47, 22.13], [5.66, 5.07, 22.81], [7.92, 6.22, 23.47], [5.66, 7.34, 24.12], [7.92, 8.47, 24.65], [5.66, 5.08, 25.46], [7.92, 6.21, 26.01], [12.45, 6.21, 2.19], [10.19, 5.08, 2.74], [12.45, 8.47, 3.55], [10.19, 7.34, 4.08], [12.45, 6.22, 4.73], [10.19, 5.07, 5.39], [12.45, 8.47, 6.07], [10.19, 7.35, 6.68], [12.45, 6.2, 7.38], [10.19, 5.08, 7.99], [12.45, 8.48, 8.66], [10.18, 7.33, 9.33], [12.45, 6.21, 9.98], [10.18, 5.07, 10.52], [12.4, 8.43, 11.26], [10.19, 7.33, 11.88], [12.44, 6.27, 12.75], [10.21, 4.99, 12.96], [12.34, 8.49, 14.1], [10.21, 4.99, 15.24], [12.44, 6.27, 15.45], [10.19, 7.33, 16.32], [12.4, 8.43, 16.94], [10.19, 5.07, 17.68], [12.46, 6.21, 18.22], [10.18, 7.33, 18.87], [12.46, 8.48, 19.55], [10.19, 5.08, 20.21], [12.45, 6.2, 20.82], [10.19, 7.35, 21.52], [12.45, 8.47, 22.13], [10.19, 5.07, 22.81], [12.45, 6.22, 23.47], [10.19, 7.34, 24.12], [12.45, 8.47, 24.65], [10.19, 5.08, 25.46], [12.45, 6.21, 26.01], [1.51, 1.2, 14.09]]}, "notes_on_the_results": {"doubts": ["For F as an interstitial, at the boundary: its lowest form also has Si of the clean cell over 0.7 Å from any site, as when the guest pushes an atom aside or takes its place. Its routes don't pass that form, so its barriers assume equilibrium between the forms, and leaving it may take more.", "For F as an interstitial, at the boundary: the final single point at its highest point along [11-1] is magnetic, which lowers it by 0.07 eV in r²SCAN, and it wasn't relaxed in that state."]}, "run_times": ["search for forms and paths on the learned potential PET-MAD, 2 runs (169 atoms): 3 to 2,813 s each on 16 vCPUs (AMD EPYC, Intel Xeon).", "r²SCAN relaxations of forms, paths and saddles in the DFT code, 9 runs (169 atoms): 22 to 153 s each on one H100.", "force constants on the learned potential PET-MAD, from which DFT's optimiser starts, 7 runs (169 atoms): 36 to 114 s each on 8 vCPUs (AMD EPYC, Intel Xeon).", "search for forms and paths on the learned potential PET-MAD, 12 runs (82 to 169 atoms): 2 to 1,417 s each on 8 vCPUs (AMD EPYC, Intel Xeon).", "r²SCAN single point, with a search for lower electronic states, in the DFT code, 11 runs (169 to 433 atoms): 51 to 85 s each on one H100.", "PBEsol stresses of the perfect crystal, for its lattice, in the DFT code (3 atoms): 20 s on 16 vCPUs (AMD EPYC).", "PBEsol single point, with a search for lower electronic states, in the DFT code, 6 runs (169 to 433 atoms): 28 to 42 s each on one H100.", "RPBE stresses of the perfect crystal, for its lattice, in the DFT code (3 atoms): 19 s on 16 vCPUs (AMD EPYC).", "RPBE single point, with a search for lower electronic states, in the DFT code, 6 runs (169 to 433 atoms): 26 to 42 s each on one H100.", "r²SCAN single point, with a search for lower electronic states, in the DFT code (168 atoms): 1,994 s on 16 vCPUs (Intel Xeon).", "PBEsol single point, with a search for lower electronic states, in the DFT code (168 atoms): 26 s on one H200.", "RPBE single point, with a search for lower electronic states, in the DFT code (168 atoms): 25 s on one H200.", "r²SCAN relaxations of forms, paths and saddles in the DFT code, 4 runs (82 atoms): 251 to 502 s each on 8 vCPUs (AMD EPYC 9755, Intel Xeon).", "r²SCAN single point, with a search for lower electronic states, in the DFT code, 5 runs (81 to 82 atoms): 350 to 1,269 s each on 8 vCPUs (AMD EPYC, AMD EPYC 9755, Intel Xeon, Intel Xeon 6975P-C).", "PBEsol single point, with a search for lower electronic states, in the DFT code, 4 runs (81 to 82 atoms): 134 to 253 s each on 8 vCPUs (AMD EPYC, AMD EPYC 9755).", "RPBE single point, with a search for lower electronic states, in the DFT code, 4 runs (81 to 82 atoms): 151 to 227 s each on 8 vCPUs (AMD EPYC, AMD EPYC 9755).", "r²SCAN relaxation (82 atoms): 84 s on 8 vCPUs (AMD EPYC).", "rev-vdW-DF2 stresses of the perfect crystal, for its lattice, in the DFT code (3 atoms): 36 s on 16 vCPUs (Intel Xeon).", "rev-vdW-DF2 single point, with a search for lower electronic states, in the DFT code, 2 runs (81 to 82 atoms): 183 to 249 s each on 8 vCPUs (AMD EPYC, Intel Xeon).", "r²SCAN relaxation (433 atoms): 38 s on one H100.", "rev-vdW-DF2 single point, with a search for lower electronic states, in the DFT code, 2 runs (432 to 433 atoms): 29 to 45 s each on one H100."]}